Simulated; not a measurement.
{"property": "how strain changes a point defect's energies", "host": "zinc-blende InP", "formula": "InP", "defect": "O on a site of P paired with an interstitial H", "symbol": "O_P–H_i", "method": "Plane-wave PAW DFT, in a supercell of 256 sites with one k-point away from Γ, Gaussian smearing of 0.01 eV and no symmetry, at 0 K and without vibrations, dispersion or spin–orbit coupling. Each charge starts from its own lowest site, structure and spin, which a search of many sites, rebonded shapes and random moves had found in r²SCAN and HSE06, without strain and with an older build. HSE06 relaxed the atoms to 0.005 eV/Å without strain, and to 0.01 at each strain of the series. DD-r²SCAN and r²SCAN each moved the atoms again, without strain. Each method has its own lattice and elastic constants, and its cutoff's middle is 510 eV in HSE06, 570 eV in DD-r²SCAN and 570 eV in r²SCAN. DD-r²SCAN is a dielectric-dependent global hybrid on r²SCAN, whose 10.3% of exact exchange is the inverse of r²SCAN's optical permittivity. Each relaxed cell was searched for lower electronic states. A strained one starts from the unstrained structure and magnetic order, so another form may come lower under strain. Dipoles come from the stress less the perfect supercell's, averaged over the defect's own symmetry. Charged formation energies have Kumagai and Oba's correction, with r²SCAN's static permittivity and its slope in the strain. Their dipoles take the band edge's own slope, in place of the program's estimated offset.", "known_error": "Against measurements, and as a share of their mean size, HSE06 missed the volumes of 12 dopants in Si, Ge, GaAs and diamond by 20% on average, the pressure shifts of 16 levels in Si, Ge, GaAs and InP by 19%, and the traceless dipoles of 6 defects in Si and diamond by 26%, with every clear sign right. Most of those levels' shifts are largely the band's own. No other host was checked, and so no oxide or nitride.", "definitions": "Strain and stress are positive in tension. The conventional cell's a lies along x and its b in the plane of x and y, and tensors are listed as xx, yy, zz, yz, xz and xy. The elastic dipole is minus the formation energy's slope in the strain, with the atoms' chemical potentials fixed. The relaxation volume is that energy's slope in the pressure, where 1 Å³ is 6.24 meV/GPa. It's the crystal's change of volume at a fixed number of sites. An atom's listed neighbours are only its nearest, and may leave out bonds that are over about a tenth longer. A charged defect's values depend on where its electrons go, and have the Fermi level tied to the valence band's top unless they name the conduction band. Where a strain splits either edge, dipoles and slopes take its mean, while the series takes the highest valence state and the lowest conduction one. Under biaxial strain the crystal is a film on the named plane with a free face, and under uniaxial stress a bar along the named direction with free sides, both by linear elasticity. Slopes are for the printed orientation under each equivalent plane or direction. The series takes at each sign the one that lowers the energy most, as if the defect could turn.", "notes": ["By the search it can also take the charge 0, at which it wasn't strained."], "host_crystal": {"space_group": "F-43m", "a_b_c_Å": {"HSE06": [5.902, 5.902, 5.902], "DD-r²SCAN": [5.892, 5.892, 5.892], "r²SCAN": [5.907, 5.907, 5.907]}, "volume_per_atom_Å3": {"HSE06": 25.7, "DD-r²SCAN": 25.57, "r²SCAN": 25.76}, "bulk_modulus_GPa": {"HSE06": 69, "DD-r²SCAN": 71, "r²SCAN": 68}, "elastic_constants_in_HSE06_GPa": {"C11": 100, "C12": 54, "C44": 47}, "band_gap_eV": {"HSE06": 1.36, "DD-r²SCAN": 1.53, "r²SCAN": 1.03}, "gap_under_pressure_meV_per_GPa": {"HSE06": 88.6, "DD-r²SCAN": 87.6, "r²SCAN": 85.4}, "dipole_to_add_per_unit_charge_for_the_conduction_band_in_HSE06_eV": [6.1, 6.1, 6.1, 0.0, 0.0, 0.0]}, "states": [{"charge": 2, "net_spin_μB": 0, "structure_in_HSE06": {"point_group_within_0.04_Å": "m", "in_words": "One O has 1 H at 0.97 Å and 2 In at 2.27 Å, and lies 0.83 Å from a site of P, which in the perfect crystal has 4 neighbours at a mean 2.56 Å. One H lies between the sites, with 1 O at 0.97 Å. The host's other largest moves are In by 0.53 Å and In by 0.52 Å.", "nearest_atoms_Å": ["O 0.04 -0.34 -0.34", "H -0.04 0.34 0.34", "In -0.82 -2.03 0.90", "In -0.83 0.90 -2.03", "In 2.60 1.19 1.19", "In 2.59 -2.35 -2.35"]}, "Bader_charges_and_volumes_in_HSE06": "O -1.26 e and 20.5 Å³; H +0.54 e and 2.9 Å³; the perfect host's In +0.99 e and 21.4 Å³; the perfect host's P -0.99 e and 30.0 Å³", "elastic_dipole_eV": {"HSE06": [7.3, 4.7, 4.7, 2.4, -0.4, -0.4], "DD-r²SCAN": [6.7, 4.3, 4.3, 2.3, -0.5, -0.5], "r²SCAN": [6.4, 4.2, 4.2, 2.1, -0.6, -0.6]}, "relaxation_volume_Å3": {"HSE06": 12.9, "DD-r²SCAN": 11.5, "r²SCAN": 11.6}, "relaxation_volume_with_the_Fermi_level_at_the_conduction_band_Å3": {"HSE06": 41.3, "DD-r²SCAN": 39.6, "r²SCAN": 39.0}, "slopes_of_the_formation_energy": {"meV_per_%_of_biaxial_strain": {"(0 0 1), (0 1 0)": {"HSE06": -70, "DD-r²SCAN": -64, "r²SCAN": -61}, "(1 0 0)": {"HSE06": -16, "DD-r²SCAN": -12, "r²SCAN": -14}}, "meV_per_%_of_strain_under_uniaxial_stress": {"[1 1 0], [1 0 1]": {"HSE06": -31, "DD-r²SCAN": -26, "r²SCAN": -24}, "[1 -1 0], [1 0 -1]": {"HSE06": -38, "DD-r²SCAN": -36, "r²SCAN": -36}, "[0 1 1]": {"HSE06": -32, "DD-r²SCAN": -29, "r²SCAN": -28}, "[0 1 -1]": {"HSE06": 17, "DD-r²SCAN": 17, "r²SCAN": 15}}}}], "agreement_of_the_methods": "Each of the defect's volumes and slopes has 3 methods. Of the 8 that aren't close to zero, they agree on every sign, and their range is a median 12% of the largest size.", "series_in_HSE06": {"hydrostatic_pressure": {"volume_change_%": [-1.5, 0.0, 1.5], "pressure_GPa": [1.08, 0.0, -1.0], "band_gap_eV": [1.456, 1.364, 1.272], "charge_+2": {"change_in_formation_energy_meV": [80, 0, -86], "the_same_at_the_conduction_band_meV": [264, 0, -270], "mean_distance_from_O_to_its_1_nearest_H_Å": [0.967, 0.967, 0.966], "mean_distance_from_H_to_its_1_nearest_O_Å": [0.967, 0.967, 0.966]}}, "biaxial_strain_on_(0 0 1)_unless_another_is_named": {"strain_%": [-2.0, -1.0, 0.0, 1.0, 2.0], "stress_GPa": [-2.05, -0.99, 0.0, 0.94, 1.82], "volume_change_per_unit_strain": 0.93, "band_gap_eV": [1.398, 1.384, 1.364, 1.24, 1.119], "rise_of_the_valence_top_beyond_its_mean_slope_meV": [75, 36, 0, 66, 127], "what_spin–orbit_coupling_would_add_to_that_rise_meV": [-3, -2, 0, -21, -28], "charge_+2": {"plane": ["(1 0 0)", "(1 0 0)", null, "(0 0 1)", "(0 0 1)"], "change_in_formation_energy_meV": [153, 80, 0, 56, 91], "the_same_at_the_conduction_band_meV": [221, 120, 0, -193, -400], "mean_distance_from_O_to_its_1_nearest_H_Å": [0.967, 0.967, 0.967, 0.966, 0.966], "mean_distance_from_H_to_its_1_nearest_O_Å": [0.967, 0.967, 0.967, 0.966, 0.966]}}, "uniaxial_stress_along_[1 1 0]_unless_another_is_named": {"strain_%": [-1.0, 0.0, 1.0], "stress_GPa": [-0.97, 0.0, 0.94], "volume_change_per_unit_strain": 0.46, "band_gap_eV": [1.339, 1.364, 1.302], "rise_of_the_valence_top_beyond_its_mean_slope_meV": [51, 0, 32], "what_spin–orbit_coupling_would_add_to_that_rise_meV": [-18, 0, -8], "charge_+2": {"direction": ["[0 1 -1]", null, "[1 -1 0]"], "change_in_formation_energy_meV": [85, 0, 23], "the_same_at_the_conduction_band_meV": [34, 0, -102], "mean_distance_from_O_to_its_1_nearest_H_Å": [0.967, 0.967, 0.967], "mean_distance_from_H_to_its_1_nearest_O_Å": [0.967, 0.967, 0.967]}}}, "run_times": ["HSE06 relaxation and search for lower states of the perfect supercell, in the DFT code (256 atoms): 87 s on one H200.", "HSE06 relaxation and search for lower states, in the DFT code (257 atoms): 119 s on one H200.", "HSE06 relaxations and searches for lower states under strain of the perfect supercell, in the DFT code, 5 runs (256 atoms): 165 to 323 s each on one H200.", "HSE06 relaxations and searches for lower states under strain, in the DFT code (257 atoms): 769 s on one H200.", "DD-r²SCAN relaxation and search for lower states of the perfect supercell, in the DFT code (256 atoms): 119 s on one H200.", "DD-r²SCAN relaxation and search for lower states, in the DFT code (257 atoms): 139 s on one H200.", "r²SCAN relaxation and search for lower states of the perfect supercell, in the DFT code (256 atoms): 238 s on 32 vCPUs (AMD EPYC).", "r²SCAN relaxation and search for lower states, in the DFT code (257 atoms): 447 s on 32 vCPUs (AMD EPYC)."]}